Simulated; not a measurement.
{"material": "P-42₁m BaS₃(001) on Fm-3m PbSe(100)", "family": "junctions of semiconductors and insulators", "design": {"substrate": "PbSe", "film": "BaS3", "fit": 1}, "method": "One abrupt interface between two stoichiometric slabs in vacuum, at 0 K, with the film strained to the substrate. Indices are on the axes of each space group's standard setting. Each crystal was relaxed beforehand in r²SCAN+rVV10 in VASP. The learned potential PET-MAD ranked its faces and endings, and with D3 chose the arrangement, and but for magnetic metals and some other magnets set the film's thinning and inner displacements and each slab's far face, which DFT holds as they are. r²SCAN+rVV10 in our DFT code (PAW, 480 eV, dipole correction) relaxed up to 6 Å on each side of the interface, and the same atoms of each slab alone, for up to three pairs of endings. The values are those of the pair with the highest work of separation less the cost of its two cuts, which is the potential's less what the bare slabs gain in DFT. Band edges are those of the unstrained bulk crystals in HSE06, plus any spin–orbit shift, lined up by the atoms' potentials in each slab's middle, and followed to the interface along any field there. The spin–orbit shifts of PbSe are HSE06's own, on that build. They're how far the whole zone's edges move, against the mean potential, when the coupling is turned on. The spin–orbit shifts of BaS₃ are from r²SCAN in VASP.", "check_against_measurements": {"summary": "The valence offsets were compared with published measurements on 103 pairs, whatever face was measured, and the conduction offsets on 40, many of them derived from measured gaps. They were 0.91 and 0.93 eV off (root mean square). Half of the valence offsets were within 0.38 eV, but 19 missed by over 1 eV, and the worst by 3.9 eV. Sorted afterwards, those with a face that is said to be made neutral by a partly filled plane, or with a warning of a field, did no better than predicting no change, and those with a gap of over 6 eV were about 1.2 eV off. The work and the dipole are unchecked. About a fifth of the library was added after this comparison: most of its magnets, ordered alloys and semimetals, every crystal of over 24 atoms, and those with Pr, Nd or a noble gas.", "properties": {"valence offset": {"bar": "missed, with a mean error in a change of 0.92 eV, against a bar of 0.35 and 1.76 for predicting no change", "least_change_taken_as_resolved": "0.95 eV"}, "conduction offset": {"bar": "missed, with a mean error in a change of 0.70 eV, against a bar of 0.35 and 1.42 for predicting no change", "least_change_taken_as_resolved": "0.95 eV"}}}, "known_limit": "Our DFT code often warns that a k-mesh, which is shifted off Γ, lacks the crystal's symmetry. For 107 bulk crystals with that warning, the HSE06 gaps were within 0.1 eV of VASP's. Its effect on the slabs is untested.", "warnings": ["Nothing tests how far the two crystals would react in time, or whether this interface could be grown. Other faces, endings or oxygen contents can give very different values."], "caution": "Some of these results are doubtful; see the notes after them.", "substrate": {"formula": "PbSe", "space_group": "Fm-3m", "lattice_lengths_A": [6.145, 6.145, 6.145], "face": "(100)", "cells_in_the_ending": 1, "outer_planes_before_relaxing": "PbSe, PbSe at 3.1 Å", "on_the_relaxed_bare_face": "each element's outermost atom lies at a depth of 0.0 Å for Se and 0.1 Å for Pb", "hse06_gap_eV": 0.15, "r2scan_rvv10_gap_without_spin_orbit_coupling_eV": 0.57, "spin_orbit_coupling_included": true, "bare_ionisation_energy_eV": 4.53, "bare_electron_affinity_eV": 4.37}, "film": {"formula": "BaS3", "space_group": "P-42_1m", "lattice_lengths_A": [6.869, 6.869, 4.164], "face": "(001)", "cells_in_the_ending": 1, "outer_planes_before_relaxing": "S₂, S at 1.1 Å, Ba₂ at 2.0 Å, S at 2.9 Å (the cut goes through a plane of S₄, and leaves it partly filled, with S₂)", "on_the_relaxed_bare_face": "each element's outermost atom lies at a depth of 0.0 Å for S and 1.8 Å for Ba", "note": "The lattice lengths are the unstrained crystal's, and the bare levels the strained film's.", "hse06_gap_eV": 2.45, "r2scan_rvv10_gap_without_spin_orbit_coupling_eV": 1.77, "spin_orbit_coupling_included": true, "bare_ionisation_energy_eV": 6.46, "bare_electron_affinity_eV": 4.01}, "fit": "2 cells of BaS₃(001) on 5 of PbSe(100), with [110] along [01-3], in 94.4 Å² and 160 atoms; the film is strained by +0.0% and +0.0% in the plane and +0.2% along its normal", "values": {"valence_offset_eV": -1.84, "conduction_offset_eV": 0.45, "work_of_separation_J_per_m2": 0.29, "shortest_distance_across_A": 3.16, "interface_dipole_eV": 0.09, "alignment": "straddling (type I), with the lower conduction edge in PbSe and the higher valence edge in PbSe"}, "standard_errors": {}, "definitions": {"valence_offset_eV": "The film's valence edge less the substrate's.", "conduction_offset_eV": "The film's conduction edge less the substrate's.", "work_of_separation_J_per_m2": "The energy to part the interface into two relaxed slabs, with the film still strained.", "shortest_distance_across_A": "The shortest distance between an atom of the substrate and one of the film.", "interface_dipole_eV": "How far joining raises the film's levels against the substrate's, from where a common vacuum level puts them."}, "search": ["the learned potential PET-MAD, with D3's dispersion, relaxed 32 placings, and has a work of separation of 0.34 J/m² for this one", "PbSe ends, before relaxing and in one cell of its face, in PbSe, PbSe at 3.1 Å", "BaS₃ ends, before relaxing and in one cell of its face, in S₂, S at 1.1 Å, Ba₂ at 2.0 Å, S at 2.9 Å (the cut goes through a plane of S₄, and leaves it partly filled, with S₂)"], "other_endings": [], "bonding": "shortest distance across 3.16 Å (S–Se, the film's atom first); contacts within 1.17 times their covalent radii and 0.7 Å of both atoms' shortest: none", "structure": {"cell_A": [[4.345, 8.69, 0.0], [-8.69, 4.345, 0.0], [0.0, 0.0, 60.48]], "symbols": "Pb Se Pb Se Pb Se Pb Se Pb Se Pb Se Pb Se Pb Se Pb Se Pb Se Pb Se Pb Se Pb Se Pb Se Pb Se Pb Se Pb Se Pb Se Pb Se Pb Se Pb Se Pb Se Pb Se Pb Se Pb Se Pb Se Pb Se Pb Se Pb Se Pb Se Pb Se Pb Se Pb Se Pb Se Pb Se Pb Se Pb Se Pb Se Pb Se Pb Se S S S Ba Ba S S S S S S Ba Ba S S S S S S Ba Ba S S S S S S Ba Ba S S S S S S Ba Ba S S S S S S Ba Ba S S S S S S Ba Ba S S S S S S Ba Ba S S S S S S Ba Ba S S S S S S Ba Ba S S S", "substrate_atoms": 80, "positions_from_the_learned_potential_A": [[-2.18, 6.52, 7.88], [-4.35, 4.34, 7.86], [-4.35, 4.34, 10.75], [-2.18, 6.51, 10.76], [-2.17, 6.52, 13.96], [-4.35, 4.35, 13.96], [-4.35, 4.35, 17.04], [-2.17, 6.52, 17.04], [-2.17, 6.52, 20.11], [-4.35, 4.35, 20.11], [-4.35, 4.35, 23.18], [-2.17, 6.52, 23.18], [-2.16, 6.53, 26.3], [-4.33, 4.36, 26.37], [-4.33, 4.33, 29.3], [-2.2, 6.57, 29.11], [-2.18, 10.86, 7.88], [-4.35, 8.68, 7.86], [-4.35, 8.69, 10.75], [-2.18, 10.86, 10.76], [-2.17, 10.86, 13.96], [-4.35, 8.69, 13.96], [-4.35, 8.69, 17.04], [-2.17, 10.86, 17.04], [-2.17, 10.86, 20.11], [-4.35, 8.69, 20.11], [-4.35, 8.69, 23.18], [-2.17, 10.86, 23.18], [-2.16, 10.9, 26.4], [-4.34, 8.72, 26.33], [-4.37, 8.68, 29.22], [-2.09, 10.9, 29.28], [-6.52, 6.52, 7.88], [-4.35, 13.03, 7.86], [4.34, 8.69, 10.75], [-6.52, 6.51, 10.76], [-6.52, 6.52, 13.96], [0.0, 0.0, 13.96], [0.0, 0.0, 17.04], [-6.52, 6.52, 17.04], [-6.52, 6.52, 20.11], [0.0, 0.0, 20.11], [0.0, 0.0, 23.18], [-6.52, 6.52, 23.18], [-6.54, 6.52, 26.4], [-8.68, 4.36, 26.36], [-4.28, 12.91, 29.56], [-6.49, 6.62, 29.25], [2.17, 6.52, 7.88], [-0.0, 4.34, 7.86], [-0.0, 4.34, 10.75], [2.17, 6.51, 10.76], [2.17, 6.52, 13.96], [0.0, 4.35, 13.96], [0.0, 4.35, 17.04], [2.17, 6.52, 17.04], [2.17, 6.52, 20.11], [0.0, 4.35, 20.11], [0.0, 4.35, 23.18], [2.17, 6.52, 23.18], [2.17, 6.55, 26.4], [-0.0, 4.36, 26.36], [-0.11, 4.33, 29.34], [2.16, 6.52, 29.28], [-2.18, 2.17, 7.88], [-0.0, 8.68, 7.86], [-0.0, 8.69, 10.75], [-2.18, 2.17, 10.76], [-2.17, 2.17, 13.96], [0.0, 8.69, 13.96], [0.0, 8.69, 17.04], [-2.17, 2.17, 17.04], [-2.17, 2.17, 20.11], [0.0, 8.69, 20.11], [0.0, 8.69, 23.18], [-2.17, 2.17, 23.18], [-2.14, 2.15, 26.46], [0.01, 8.71, 26.3], [-0.04, 8.57, 29.29], [-2.16, 2.18, 29.36], [2.3, 9.69, 52.62], [1.41, 4.71, 52.62], [0.77, 10.46, 51.45], [-2.49, 9.37, 50.76], [1.86, 7.2, 50.76], [-1.4, 6.11, 49.89], [-0.62, 7.67, 48.79], [-4.36, 11.05, 48.79], [2.35, 9.67, 48.53], [1.37, 4.72, 48.52], [0.77, 10.46, 47.41], [-2.48, 9.37, 46.55], [1.86, 7.2, 46.55], [-1.4, 6.11, 45.68], [-0.59, 7.66, 44.56], [-4.38, 11.07, 44.56], [2.33, 9.65, 44.37], [1.39, 4.74, 44.37], [0.77, 10.46, 43.25], [-2.48, 9.37, 42.38], [1.86, 7.2, 42.38], [-1.4, 6.11, 41.51], [-0.59, 7.66, 40.39], [-4.38, 11.07, 40.39], [2.33, 9.65, 40.2], [1.39, 4.74, 40.2], [0.77, 10.46, 39.08], [-2.48, 9.37, 38.21], [1.86, 7.2, 38.21], [-1.4, 6.11, 37.33], [-0.65, 7.71, 36.22], [-4.38, 11.04, 36.24], [-1.99, 1.0, 35.96], [1.37, 4.7, 35.93], [0.79, 10.46, 34.83], [-2.57, 9.46, 34.02], [1.76, 7.22, 34.08], [-1.39, 6.15, 33.3], [-0.65, 7.79, 32.2], [-4.51, 11.18, 32.16], [-4.22, 7.52, 52.62], [-0.76, 11.23, 52.62], [-5.75, 8.28, 51.45], [-0.32, 2.85, 50.76], [-4.66, 5.03, 50.76], [-3.57, 12.62, 49.89], [-7.14, 5.5, 48.79], [-2.18, 4.54, 48.79], [-4.17, 7.49, 48.53], [-0.8, 11.24, 48.52], [-5.75, 8.28, 47.41], [-0.31, 2.85, 46.55], [-4.66, 5.03, 46.55], [-3.57, 12.62, 45.68], [-7.11, 5.49, 44.56], [-2.21, 4.55, 44.56], [-4.19, 7.48, 44.37], [-5.12, 2.57, 44.37], [-5.74, 8.28, 43.25], [-0.31, 2.85, 42.38], [-4.66, 5.03, 42.38], [-3.57, 12.62, 41.51], [-7.11, 5.49, 40.39], [-2.21, 4.55, 40.39], [-4.19, 7.48, 40.2], [-5.12, 2.57, 40.2], [-5.74, 8.28, 39.08], [-0.31, 2.85, 38.21], [-4.66, 5.03, 38.21], [-3.57, 12.62, 37.34], [-7.1, 5.49, 36.2], [-2.16, 4.53, 36.2], [-4.18, 7.49, 35.91], [-0.78, 11.24, 35.93], [-5.75, 8.27, 34.81], [-0.24, 2.76, 34.02], [-4.55, 5.01, 34.02], [-3.58, 12.58, 33.42], [-7.1, 5.32, 32.12], [-2.0, 4.54, 32.1]], "relaxed_positions_A": [[-2.18, 6.52, 7.88], [-4.35, 4.34, 7.86], [-4.35, 4.34, 10.75], [-2.18, 6.51, 10.76], [-2.17, 6.52, 13.96], [-4.35, 4.35, 13.96], [-4.35, 4.35, 17.04], [-2.17, 6.52, 17.04], [-2.17, 6.52, 20.11], [-4.35, 4.35, 20.11], [-4.35, 4.35, 23.18], [-2.17, 6.52, 23.18], [-2.16, 6.53, 26.3], [-4.32, 4.35, 26.35], [-4.32, 4.37, 29.25], [-2.18, 6.56, 29.16], [-2.18, 10.86, 7.88], [-4.35, 8.68, 7.86], [-4.35, 8.69, 10.75], [-2.18, 10.86, 10.76], [-2.17, 10.86, 13.96], [-4.35, 8.69, 13.96], [-4.35, 8.69, 17.04], [-2.17, 10.86, 17.04], [-2.17, 10.86, 20.11], [-4.35, 8.69, 20.11], [-4.35, 8.69, 23.18], [-2.17, 10.86, 23.18], [-2.15, 10.89, 26.36], [-4.33, 8.72, 26.33], [-4.32, 8.73, 29.21], [-2.09, 10.89, 29.31], [-6.52, 6.52, 7.88], [-4.35, 13.03, 7.86], [4.34, 8.69, 10.75], [-6.52, 6.51, 10.76], [-6.52, 6.52, 13.96], [0.0, 0.0, 13.96], [0.0, 0.0, 17.04], [-6.52, 6.52, 17.04], [-6.52, 6.52, 20.11], [0.0, 0.0, 20.11], [0.0, 0.0, 23.18], [-6.52, 6.52, 23.18], [-6.52, 6.52, 26.35], [-8.66, 4.36, 26.39], [-4.27, 12.99, 29.39], [-6.46, 6.62, 29.28], [2.17, 6.52, 7.88], [-0.0, 4.34, 7.86], [-0.0, 4.34, 10.75], [2.17, 6.51, 10.76], [2.17, 6.52, 13.96], [0.0, 4.35, 13.96], [0.0, 4.35, 17.04], [2.17, 6.52, 17.04], [2.17, 6.52, 20.11], [0.0, 4.35, 20.11], [0.0, 4.35, 23.18], [2.17, 6.52, 23.18], [2.19, 6.54, 26.36], [0.01, 4.35, 26.34], [-0.06, 4.37, 29.26], [2.18, 6.52, 29.31], [-2.18, 2.17, 7.88], [-0.0, 8.68, 7.86], [-0.0, 8.69, 10.75], [-2.18, 2.17, 10.76], [-2.17, 2.17, 13.96], [0.0, 8.69, 13.96], [0.0, 8.69, 17.04], [-2.17, 2.17, 17.04], [-2.17, 2.17, 20.11], [0.0, 8.69, 20.11], [0.0, 8.69, 23.18], [-2.17, 2.17, 23.18], [-2.14, 2.16, 26.4], [0.02, 8.71, 26.31], [0.01, 8.65, 29.22], [-2.15, 2.18, 29.42], [2.28, 9.67, 52.55], [1.39, 4.69, 52.55], [0.75, 10.43, 51.38], [-2.51, 9.35, 50.69], [1.84, 7.18, 50.69], [-1.42, 6.08, 49.82], [-0.64, 7.65, 48.72], [-4.38, 11.03, 48.72], [2.32, 9.64, 48.46], [1.35, 4.7, 48.45], [0.75, 10.43, 47.34], [-2.51, 9.34, 46.48], [1.84, 7.18, 46.48], [-1.42, 6.08, 45.61], [-0.62, 7.64, 44.49], [-4.4, 11.05, 44.49], [2.31, 9.63, 44.3], [1.37, 4.72, 44.3], [0.75, 10.43, 43.18], [-2.51, 9.34, 42.31], [1.84, 7.18, 42.31], [-1.42, 6.08, 41.43], [-0.62, 7.64, 40.32], [-4.4, 11.05, 40.32], [2.31, 9.63, 40.13], [1.37, 4.72, 40.13], [0.75, 10.43, 39.01], [-2.51, 9.34, 38.14], [1.84, 7.18, 38.14], [-1.43, 6.09, 37.32], [-0.67, 7.67, 36.21], [-4.4, 11.04, 36.22], [-2.01, 0.97, 35.91], [1.35, 4.68, 35.89], [0.76, 10.44, 34.8], [-2.62, 9.46, 33.92], [1.71, 7.2, 33.96], [-1.42, 6.11, 33.32], [-0.74, 7.74, 32.2], [-4.54, 11.18, 32.17], [-4.24, 7.5, 52.55], [-0.78, 11.2, 52.55], [-5.77, 8.26, 51.38], [-0.34, 2.83, 50.69], [-4.68, 5.01, 50.69], [-3.6, 12.6, 49.82], [-7.16, 5.48, 48.72], [-2.21, 4.51, 48.72], [-4.2, 7.47, 48.46], [-0.82, 11.22, 48.45], [-5.77, 8.26, 47.34], [-0.34, 2.83, 46.48], [-4.68, 5.0, 46.48], [-3.6, 12.6, 45.61], [-7.14, 5.47, 44.49], [-2.23, 4.53, 44.49], [-4.21, 7.46, 44.3], [-5.15, 2.55, 44.3], [-5.77, 8.26, 43.18], [-0.34, 2.83, 42.31], [-4.68, 5.0, 42.31], [-3.6, 12.6, 41.43], [-7.14, 5.47, 40.32], [-2.23, 4.53, 40.32], [-4.21, 7.46, 40.13], [-5.15, 2.55, 40.13], [-5.77, 8.26, 39.01], [-0.34, 2.83, 38.14], [-4.68, 5.0, 38.14], [-3.59, 12.6, 37.33], [-7.13, 5.47, 36.2], [-2.18, 4.51, 36.19], [-4.2, 7.47, 35.88], [-0.81, 11.22, 35.89], [-5.77, 8.25, 34.78], [-0.24, 2.71, 33.89], [-4.56, 4.97, 33.91], [-3.58, 12.57, 33.41], [-7.09, 5.3, 32.08], [-2.02, 4.51, 32.1]], "largest_force_eV_per_A": 0.039}, "notes_on_the_results": {"warnings": ["Spin–orbit coupling may close or invert PbSe's gap, so its edges may be out by a few tenths of an eV.", "BaS₃'s bare levels, and so the dipole, are those of its partly filled plane, and may be far from a real surface's. So may the line-up, where the crystals hardly bond.", "The comparison with measurements had no search of the whole zone, and took every spin–orbit shift from r²SCAN, so it doesn't test how the edges of PbSe are found here."]}, "run_times": ["structure search with the learned potential PET-MAD and D3 (160 atoms): 280 s on 16 vCPUs (AMD EPYC).", "r²SCAN+rVV10 potentials and edges of a bulk crystal in our DFT code, 2 runs (2 to 8 atoms): 4 to 10 s each on 16 vCPUs (AMD EPYC, Intel Xeon).", "HSE06 band edges of a bulk crystal in our DFT code, 2 runs (2 to 8 atoms): 6 to 15 s each on 16 vCPUs (AMD EPYC, Intel Xeon).", "r²SCAN+rVV10 relaxation of a slab in our DFT code, 3 runs (80 to 160 atoms): 41 to 495 s each on 16 vCPUs (AMD EPYC).", "r²SCAN+rVV10 single point of a slab in our DFT code, 3 runs (80 to 160 atoms): 24 to 152 s each on 16 vCPUs (AMD EPYC).", "HSE06 band edges of PbSe, at listed points and over the zone, in our DFT code (2 atoms): 9 s on 16 vCPUs (Intel Xeon).", "HSE06 band edges of PbSe over the zone, without and with spin–orbit coupling, each started from r²SCAN, in our DFT code (2 atoms): 41 s on 16 vCPUs (Intel Xeon).", "HSE06 band edges of BaS₃, at listed points and over the zone, in our DFT code (8 atoms): 15 s on 16 vCPUs (AMD EPYC)."]}